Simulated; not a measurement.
{"subject": "Segregation of S to the Σ7 (21-30)[0001] symmetric tilt boundary of Ru (hcp)", "series": ["Guests at the Σ7 (21-30)[0001] symmetric tilt boundary of Ru (hcp), in which the guest changes", "S at the grain boundaries of Ru (hcp), in which the boundary changes", "S at the Σ7 (21-30)[0001] symmetric tilt boundary of hcp metals, in which the host changes"], "method": "Plane-wave PAW r²SCAN, at a cutoff of 450 eV, with no spin–orbit coupling, zero-point energy or entropy. The periodic cell has 108 sites and one guest for every 0.61 nm² of the boundary, 8.3 Å from its images. Its size is fixed, and its second boundary, whose atoms are held, is 12.2 Å away. The learned potential PET-MAD proposed forms at the boundary from 92 starts. r²SCAN relaxed 7 of those forms, mostly the likeliest to be lowest. The perfect crystal, in a cell of 96 sites, was searched likewise. The starts had the guest both on sites and in holes, and an atom that it replaces goes to the perfect crystal. A guest beside a vacancy wasn't tried, and a large one may lie lower there. Relaxations ran to 0.015 eV/Å, looser than the program's default, on 6 k-points with a Gaussian smearing of 0.25 eV. Each energy is a single point on 39 k-points, at a smearing of 0.15 eV, with a search for lower electronic states, extrapolated to no smearing. In those the program solves a few k-points and interpolates to the rest, which isn't its default, and the search's trials take a coarser mesh. The other cells' meshes are about as dense. The other methods are such single points on r²SCAN's lowest structures, scaled to their own volume of Ru: PBEsol (360 eV, lengths × 0.9954) and RPBE (360 eV, lengths × 1.0116). Neighbours are an element's atoms up to 1.25 times as far as its nearest. A segregation energy is a form's energy less that of the guest's lowest form in the perfect crystal, so a negative one means that the boundary binds it. Whether the guest would dissolve or precipitate isn't tested.", "known_errors": "In our tests on 14 cases in metals, twice the area moved the lowest segregation energy by 0.04 eV on average (6% of the mean size, and at most 0.20 eV), and the change in the work of separation by 0.05 eV on average (5% of the mean size, and at most 0.39 eV). Harder searches on other potentials found a form over 0.05 eV lower, in the bulk or at the boundary, in none of 40 random cases, and on the faces in 1 of 40.", "lab_check": "This sort missed its lab check, of segregation energies in metals. Differences between guests' enthalpies in one metal were off by 0.43 eV, or 139% of their measured size. The median of three of our higher-energy boundaries stood for a polycrystal. Ours is the lowest site's energy at 0 K, while a measurement is made hot, and averages over many sites.", "clean_boundary": {"method": "r²SCAN", "crystal": "hcp", "sigma": 7, "disorientation_deg": 21.79, "energy_J_m2": 1.841, "excess_volume_A": 0.29, "work_of_separation_J_m2": 5.22, "roomiest_hole_radius_A": 2.02, "roomiest_hole_radius_in_the_bulk_A": 1.89, "repeat_in_coincidence_cells": 1, "found_by": "A search of 1,330 trials on interatomic potentials, ranked by the learned PET-MAD, varied the grains' slide, the boundary's number of atoms and its repeat, at the crystal's composition. r²SCAN relaxed the lowest candidates, and this is the lowest of those that ended soundly, or the simplest that ties with it."}, "in_the_perfect_crystal": [{"form": "in place of Ru", "r²SCAN": {"site_without_the_guest": {"neighbours": "12 Ru at a mean 2.67 Å", "Voronoi_volume_A3": 13.5}, "guest_off_that_site_A": 0.47, "guest_to_neighbours_A": {"Ru": [2.36, 2.37, 2.53, 2.53, 2.54, 2.54, 2.8, 2.81]}, "guest_Voronoi_volume_A3": 13.7, "largest_move_of_the_host_A": 0.06, "guest_Bader_charge_e": -0.56}}], "at_the_boundary": [{"form": "in place of Ru, 0.5 Å from the plane", "such_places_per_nm2": 3.28, "r²SCAN": {"site_without_the_guest": {"neighbours": "9 Ru at a mean 2.61 Å", "Voronoi_volume_A3": 14.0}, "guest_off_that_site_A": 0.89, "guest_to_neighbours_A": {"Ru": [2.21, 2.29, 2.29, 2.37, 2.37, 2.64]}, "guest_Voronoi_volume_A3": 13.7, "largest_move_of_the_host_A": 0.21, "guest_Bader_charge_e": -0.57, "segregation_energy_eV": -2.45}}, {"form": "in place of Ru, 1.7 Å from the plane (the tightest site)", "such_places_per_nm2": 3.28, "r²SCAN": {"site_without_the_guest": {"neighbours": "11 Ru at a mean 2.64 Å", "Voronoi_volume_A3": 13.3}, "guest_off_that_site_A": 0.89, "guest_to_neighbours_A": {"Ru": [2.22, 2.29, 2.29, 2.36, 2.4, 2.64]}, "guest_Voronoi_volume_A3": 13.7, "largest_move_of_the_host_A": 0.82, "guest_Bader_charge_e": -0.56, "segregation_energy_eV": -2.39}}, {"form": "interstitial, 0.6 Å from the plane", "such_places_per_nm2": 6.56, "r²SCAN": {"nearest_site_of_the_clean_cell_A": 1.44, "guest_to_neighbours_A": {"Ru": [2.16, 2.19, 2.2, 2.33, 2.35]}, "guest_Voronoi_volume_A3": 12.8, "largest_move_of_the_host_A": 0.9, "guest_Bader_charge_e": -0.52, "segregation_energy_eV": -2.29}}, {"form": "interstitial, 0.7 Å from the plane", "such_places_per_nm2": 6.56, "r²SCAN": {"nearest_site_of_the_clean_cell_A": 1.8, "guest_to_neighbours_A": {"Ru": [2.15, 2.2, 2.23, 2.25, 2.41]}, "guest_Voronoi_volume_A3": 12.0, "largest_move_of_the_host_A": 0.38, "guest_Bader_charge_e": -0.55, "segregation_energy_eV": -2.24}}, {"form": "interstitial, 1.9 Å from the plane", "such_places_per_nm2": 6.56, "r²SCAN": {"nearest_site_of_the_clean_cell_A": 1.05, "guest_to_neighbours_A": {"Ru": [2.15, 2.23, 2.23, 2.3, 2.37]}, "guest_Voronoi_volume_A3": 12.0, "largest_move_of_the_host_A": 1.14, "guest_Bader_charge_e": -0.57, "segregation_energy_eV": -2.15}}, {"form": "in place of Ru, 0.9 Å from the plane", "such_places_per_nm2": 3.28, "r²SCAN": {"site_without_the_guest": {"neighbours": "9 Ru at a mean 2.69 Å", "Voronoi_volume_A3": 15.2}, "guest_off_that_site_A": 0.61, "guest_to_neighbours_A": {"Ru": [2.18, 2.32, 2.32, 2.33, 2.34]}, "guest_Voronoi_volume_A3": 13.4, "largest_move_of_the_host_A": 0.77, "guest_Bader_charge_e": -0.55, "segregation_energy_eV": -1.87}}, {"form": "in place of Ru, 1.6 Å from the plane (the roomiest site)", "such_places_per_nm2": 3.28, "r²SCAN": {"site_without_the_guest": {"neighbours": "13 Ru at a mean 2.87 Å", "Voronoi_volume_A3": 16.5}, "guest_off_that_site_A": 0.65, "guest_to_neighbours_A": {"Ru": [2.35, 2.5, 2.5, 2.56, 2.58, 2.65, 2.65, 2.65]}, "guest_Voronoi_volume_A3": 15.9, "largest_move_of_the_host_A": 0.16, "guest_Bader_charge_e": -0.57, "segregation_energy_eV": -1.37}}], "lowest_form": {"segregation_energy_eV": {"r²SCAN": -2.45, "PBEsol": -2.41, "RPBE": -2.24}, "agreement": "The methods agree on the sign. In r²SCAN, PBEsol and RPBE the boundary binds the guest. They span 0.21 eV, or 9% of the largest."}, "cohesion": {"method": "The cell is parted at the weakest cut that was found for the clean boundary (others may be as weak) by 13 Å of vacuum, with a dipole correction, and relaxed. The change in the work of separation is the guest's energy on the faces less that in its lowest form at the boundary (Rice and Wang's measure), so a positive one strengthens it and a negative one embrittles it. This is ideal brittle parting, with no plasticity, and it matters only as far as the guest gathers there. r²SCAN relaxed 5 of the potential's forms on the faces. Some places that would also draw an added Ru atom out of the perfect crystal aren't counted for an added guest.", "lab_check": "This sort passed its lab check, of the sign of a guest's effect on cohesion in metals. Most of those measurements are loose, and the size of the change is unchecked.", "doubts": ["Some of these results are doubtful; see the notes after them."], "with_the_guest_in_its_lowest_form_on_or_just_under_either_face": {"form": "added, 0.6 Å beyond the outermost plane of a face", "r²SCAN": {"guest_to_neighbours_A": {"Ru": [2.34, 2.39, 2.44, 2.44]}, "largest_move_of_the_host_A": 0.11, "guest_Bader_charge_e": -0.64, "change_in_work_function_eV": 0.15, "segregation_energy_eV": -5.12}, "change_in_work_of_separation_eV_per_guest": {"r²SCAN": -2.67, "PBEsol": -2.67, "RPBE": -2.68}, "at_this_coverage": {"r²SCAN": {"J_m2": -0.7, "percent_of_the_clean_work": -13.4}}, "agreement": "The methods agree on the sign. In r²SCAN, PBEsol and RPBE it lowers the work of separation of the boundary. They span 0.01 eV, or 0% of the largest."}, "with_the_guest_left_where_that_cut_finds_it": {"form": "in place of Ru, 0.2 Å beneath the outermost plane of a face", "r²SCAN": {"site_without_the_guest": {"neighbours": "5 Ru at a mean 2.57 Å"}, "guest_to_neighbours_A": {"Ru": [2.35, 2.44, 2.5, 2.5, 2.61]}, "largest_move_of_the_host_A": 0.12, "guest_Bader_charge_e": -0.61, "change_in_work_function_eV": 0.13, "segregation_energy_eV": -4.82}, "change_in_work_of_separation_eV_per_guest": {"r²SCAN": -2.37, "PBEsol": -2.28, "RPBE": -2.21}, "at_this_coverage": {"r²SCAN": {"J_m2": -0.62, "percent_of_the_clean_work": -11.9}}, "agreement": "The methods agree on the sign. In r²SCAN, PBEsol and RPBE it lowers the work of this parting, which isn't the easiest. They span 0.16 eV, or 7% of the largest."}, "notes_on_the_results": {"doubts": ["In r²SCAN, PBEsol and RPBE, on the faces, the cell without the guest is magnetic, which may be an artefact."]}}, "structure": {"about": "The lowest form at the boundary, relaxed in r²SCAN, in Å, from the guest outwards. The boundary is normal to z.", "cell": [[4.262, 7.154, 0.0], [-4.262, 7.154, 0.0], [0.0, 0.0, 24.483]], "atoms": "S 0.00 0.00 0.00; Ru 0.82 1.99 -0.52; Ru -1.37 -1.13 -1.45; Ru 0.82 -0.45 2.09; Ru -1.36 1.17 1.54; Ru -1.47 -1.49 1.12; Ru 0.83 -0.09 -2.50; Ru -1.34 1.43 -2.17; Ru 0.80 -2.71 -1.56; Ru 0.80 -3.04 1.13; Ru 2.94 -1.13 -1.40; Ru 2.98 -1.46 1.05; Ru 2.95 1.16 1.48; Ru -3.48 -0.40 -0.10; Ru 0.79 2.11 2.88; Ru -1.36 3.45 -0.30; Ru 2.94 1.43 -2.13; Ru -1.33 -3.70 -0.28; Ru -1.34 -0.96 3.62; Ru 0.80 2.46 -3.30; Ru -3.50 -0.40 2.31; Ru -1.33 -0.59 -4.02; Ru 0.76 4.09 1.12; Ru -3.48 -0.08 -2.61; Ru -1.34 -3.17 -3.05; Ru -1.36 -3.55 2.60; Ru 0.78 -2.50 3.80; Ru -1.35 3.60 2.62; Ru 2.90 -0.97 3.62; Ru 0.78 0.05 4.73; Ru 0.78 4.48 -1.57; Ru 0.79 -2.13 -4.24; Ru -1.35 1.57 4.35; Ru 2.92 -0.60 -4.03; Ru -1.33 4.00 -3.04; Ru 0.79 0.42 -5.14; Ru 0.79 -5.18 -0.50; Ru -1.33 1.95 -4.78; Ru 2.91 1.56 4.35; Ru 0.79 -4.67 -3.29; Ru 0.76 -5.03 2.85; Ru 2.93 1.94 -4.78; Ru -3.48 0.05 4.81; Ru 0.78 4.64 3.83; Ru 0.78 2.58 5.54; Ru -1.34 -3.02 5.28; Ru -3.47 0.42 -5.19; Ru -1.34 -0.46 6.25; Ru -1.34 -2.66 -5.72; Ru 0.79 5.03 -4.26; Ru 0.79 2.96 -5.97; Ru -1.33 -0.08 -6.67; Ru -1.36 4.13 5.28; Ru 0.78 -2.00 6.50; Ru 2.91 -0.46 6.24; Ru 0.79 -1.63 -6.93; Ru 0.78 -4.56 5.55; Ru 2.92 -0.08 -6.66; Ru 0.79 -4.19 -5.97; Ru -1.34 4.50 -5.72; Ru -1.35 2.07 7.03; Ru 0.78 0.55 7.43; Ru 2.91 2.07 7.03; Ru -1.34 2.45 -7.42; Ru 0.79 0.93 -7.86; Ru -3.48 0.55 7.44; Ru 0.78 5.16 6.50; Ru -1.35 -2.53 7.96; Ru -3.47 0.93 -7.87; Ru -1.34 -2.13 -8.41; Ru 0.78 3.09 8.19; Ru -1.34 -4.71 -7.42; Ru 0.79 5.53 -6.93; Ru -1.35 0.02 8.91; Ru 2.92 -2.13 -8.41; Ru 0.78 -4.06 8.19; Ru 0.79 3.47 -8.58; Ru -1.35 4.63 7.96; Ru 0.78 -1.51 9.19; Ru 0.79 -3.68 -8.58; Ru 2.91 0.02 8.91; Ru -1.34 0.39 -9.36; Ru 0.79 -1.09 -9.64; Ru 2.92 0.39 -9.36; Ru -1.35 2.58 9.62; Ru 0.79 1.06 10.07; Ru -3.47 -1.09 -9.64; Ru -1.34 2.94 -9.94; Ru -3.48 1.06 10.07; Ru -1.35 -4.58 9.62; Ru 0.78 5.64 9.19; Ru 0.79 1.38 -10.73; Ru -1.34 -4.22 -9.94; Ru -1.34 -2.00 10.68; Ru 2.92 -2.00 10.68; Ru -1.34 -1.59 -11.12; Ru 0.79 -3.57 10.80; Ru 0.79 3.58 10.80; Ru 2.92 -1.59 -11.12; Ru 0.79 -3.19 -11.16; Ru -1.34 0.55 11.71; Ru 0.79 3.96 -11.16; Ru 0.79 -0.91 11.96; Ru 2.92 0.54 11.71; Ru 0.79 -5.77 -10.73; Ru -3.48 -0.91 11.96; Ru -1.34 2.91 12.16; Ru -1.34 -4.25 12.16"}, "run_times": ["relaxations with the learned potential PET-MAD, which propose the guest's sites, 3 runs (96 to 108 atoms): 98 to 569 s each on 16 vCPUs (AMD EPYC).", "r²SCAN relaxation, 16 runs (96 to 109 atoms): 79 to 696 s each on 8 vCPUs (AMD EPYC).", "r²SCAN single point, with a search for lower electronic states, in the DFT code, 2 runs (96 atoms): 659 to 876 s each on 8 vCPUs (AMD EPYC).", "PBEsol stresses of the perfect crystal, for its lattice, in the DFT code (2 atoms): 13 s on 16 vCPUs (AMD EPYC).", "PBEsol single point, with a search for lower electronic states, in the DFT code, 4 runs (96 to 108 atoms): 295 to 636 s each on 8 vCPUs (AMD EPYC).", "RPBE stresses of the perfect crystal, for its lattice, in the DFT code (2 atoms): 13 s on 16 vCPUs (AMD EPYC).", "RPBE single point, with a search for lower electronic states, in the DFT code, 4 runs (96 to 108 atoms): 255 to 644 s each on 8 vCPUs (AMD EPYC).", "r²SCAN single point, with a search for lower electronic states, in the DFT code, 10 runs (108 to 109 atoms): 36 to 118 s each on one H200.", "r²SCAN single point, with a search for lower electronic states, in the DFT code, 2 runs (108 to 109 atoms): 41 to 48 s each on one H100.", "r²SCAN relaxation, in which at least one calculation stopped for want of memory: 272 s on 8 vCPUs (AMD EPYC).", "r²SCAN relaxation (108 atoms): 410 s on 16 vCPUs (AMD EPYC).", "r²SCAN relaxation, 4 runs (108 to 109 atoms): 22 to 37 s each on one H200.", "r²SCAN relaxation, 2 runs (108 to 109 atoms): 22 to 36 s each on one H100.", "PBEsol single point, with a search for lower electronic states, in the DFT code, 3 runs (108 to 109 atoms): 47 to 61 s each on one H200.", "RPBE single point, with a search for lower electronic states, in the DFT code, 2 runs (108 to 109 atoms): 49 to 53 s each on one H200.", "RPBE single point, with a search for lower electronic states, in the DFT code (108 atoms): 61 s on one H100."]}